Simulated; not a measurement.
{"material": "I4₁/amd TiO₂(101) on P-6m2 GaSe(0001)", "family": "junctions of semiconductors and insulators", "design": {"substrate": "GaSe", "film": "TiO2 I4_1/amd", "fit": 1}, "method": "One abrupt interface between two stoichiometric slabs in vacuum, at 0 K, with the film strained to the substrate. Indices are on the axes of each space group's standard setting. Each crystal was relaxed beforehand in r²SCAN+rVV10 in VASP. The learned potential PET-MAD ranked its faces and endings, and with D3 chose the arrangement, and but for magnetic metals and some other magnets set the film's thinning and inner displacements and each slab's far face, which DFT holds as they are. r²SCAN+rVV10 in our DFT code (PAW, 480 eV, dipole correction) relaxed up to 6 Å on each side of the interface, and the same atoms of each slab alone, for up to three pairs of endings. The values are those of the pair with the highest work of separation less the cost of its two cuts, which is the potential's less what the bare slabs gain in DFT. Band edges are those of the unstrained bulk crystals in HSE06, plus any spin–orbit shift from r²SCAN in VASP, lined up by the atoms' potentials in each slab's middle, and followed to the interface along any field there.", "check_against_measurements": {"summary": "The valence offsets were compared with published measurements on 103 pairs, whatever face was measured, and the conduction offsets on 40, many of them derived from measured gaps. They were 0.91 and 0.93 eV off (root mean square). Half of the valence offsets were within 0.38 eV, but 19 missed by over 1 eV, and the worst by 3.9 eV. Sorted afterwards, those with a face that is said to be made neutral by a partly filled plane, or with a warning of a field, did no better than predicting no change, and those with a gap of over 6 eV were about 1.2 eV off. The work and the dipole are unchecked. About a fifth of the library was added after this comparison: most of its magnets, ordered alloys and semimetals, every crystal of over 24 atoms, and those with Pr, Nd or a noble gas.", "properties": {"valence offset": {"bar": "missed, with a mean error in a change of 0.92 eV, against a bar of 0.35 and 1.76 for predicting no change", "least_change_taken_as_resolved": "0.95 eV"}, "conduction offset": {"bar": "missed, with a mean error in a change of 0.70 eV, against a bar of 0.35 and 1.42 for predicting no change", "least_change_taken_as_resolved": "0.95 eV"}}}, "known_limit": "Our DFT code often warns that a k-mesh, which is shifted off Γ, lacks the crystal's symmetry. For 107 bulk crystals with that warning, the HSE06 gaps were within 0.1 eV of VASP's. Its effect on the slabs is untested.", "warnings": ["Nothing tests how far the two crystals would react in time, or whether this interface could be grown. Other faces, endings or oxygen contents can give very different values."], "caution": "Some of these results are doubtful; see the notes after them.", "substrate": {"formula": "GaSe", "space_group": "P-6m2", "lattice_lengths_A": [3.76, 3.76, 16.028], "face": "(0001)", "cells_in_the_ending": 1, "outer_planes_before_relaxing": "Se, Ga at 1.2 Å", "on_the_relaxed_bare_face": "each element's outermost atom lies at a depth of 0.0 Å for Se and 1.2 Å for Ga", "hse06_gap_eV": 1.78, "r2scan_rvv10_gap_without_spin_orbit_coupling_eV": 1.39, "spin_orbit_coupling_included": true, "bare_ionisation_energy_eV": 5.45, "bare_electron_affinity_eV": 3.66}, "film": {"formula": "TiO2", "space_group": "I4_1/amd", "lattice_lengths_A": [3.785, 3.785, 9.516], "face": "(101)", "cells_in_the_ending": 1, "outer_planes_before_relaxing": "O, TiO at 0.8 Å, TiO at 1.5 Å, O at 2.3 Å", "on_the_relaxed_bare_face": "each element's outermost atom lies at a depth of 0.0 Å for O and 0.8 Å for Ti", "note": "The lattice lengths are the unstrained crystal's, and the bare levels the strained film's.", "hse06_gap_eV": 3.59, "r2scan_rvv10_gap_without_spin_orbit_coupling_eV": 2.48, "spin_orbit_coupling_included": false, "bare_ionisation_energy_eV": 8.43, "bare_electron_affinity_eV": 4.84}, "fit": "4 cells of TiO₂(101) on 6 of GaSe(0001), with [010] along [11-20], in 73.5 Å² and 240 atoms; the film is strained by −0.7% and −4.6% in the plane and +2.9% along its normal", "values": {"valence_offset_eV": -2.91, "conduction_offset_eV": -1.1, "work_of_separation_J_per_m2": 0.26, "shortest_distance_across_A": 3.05, "interface_dipole_eV": 0.07, "alignment": "staggered (type II), with the lower conduction edge in TiO₂ and the higher valence edge in GaSe"}, "standard_errors": {}, "definitions": {"valence_offset_eV": "The film's valence edge less the substrate's.", "conduction_offset_eV": "The film's conduction edge less the substrate's.", "work_of_separation_J_per_m2": "The energy to part the interface into two relaxed slabs, with the film still strained.", "shortest_distance_across_A": "The shortest distance between an atom of the substrate and one of the film.", "interface_dipole_eV": "How far joining raises the film's levels against the substrate's, from where a common vacuum level puts them."}, "search": ["the learned potential PET-MAD, with D3's dispersion, relaxed 32 placings of 2 pairs of endings, and has a work of separation of 0.30 J/m² for this one", "GaSe ends, before relaxing and in one cell of its face, in Se, Ga at 1.2 Å", "TiO₂ ends, before relaxing and in one cell of its face, in O, TiO at 0.8 Å, TiO at 1.5 Å, O at 2.3 Å"], "other_endings": ["in the same DFT with GaSe ending in another arrangement of the same planes, which ranks 0.00 J/m² behind: valence offset −2.92 eV, conduction offset −1.11 eV, dipole +0.08 eV and work of separation 0.26 J/m², with a bare ionisation energy of 5.43 eV for GaSe and O–Se nearest across (its joined cell's furthest atom, of Ti, moved 0.22 Å; less sure, for a field in a slab)", "another pair of endings ties with the first, in this ranking or in the potential's alone, so its values could have come first"], "bonding": "shortest distance across 3.05 Å (O–Se, the film's atom first); contacts within 1.17 times their covalent radii and 0.7 Å of both atoms' shortest: none", "structure": {"cell_A": [[3.76, 0.0, 0.0], [0.0, 19.536, 0.0], [0.0, 0.0, 67.2]], "symbols": "Se Ga Ga Se Se Ga Ga Se Se Ga Ga Se Se Ga Ga Se Se Ga Ga Se Se Ga Ga Se Se Ga Ga Se Se Ga Ga Se Se Ga Ga Se Se Ga Ga Se Se Ga Ga Se Se Ga Ga Se Se Ga Ga Se Se Ga Ga Se Se Ga Ga Se Se Ga Ga Se Se Ga Ga Se Se Ga Ga Se Se Ga Ga Se Se Ga Ga Se Se Ga Ga Se Se Ga Ga Se Se Ga Ga Se Se Ga Ga Se O Ti O O Ti O O Ti O O Ti O O Ti O O Ti O O Ti O O Ti O O Ti O O Ti O O Ti O O Ti O O Ti O O Ti O O Ti O O Ti O O Ti O O Ti O O Ti O O Ti O O Ti O O Ti O O Ti O O Ti O O Ti O O Ti O O Ti O O Ti O O Ti O O Ti O O Ti O O Ti O O Ti O O Ti O O Ti O O Ti O O Ti O O Ti O O Ti O O Ti O O Ti O O Ti O O Ti O O Ti O O Ti O O Ti O O Ti O O Ti O", "substrate_atoms": 96, "positions_from_the_learned_potential_A": [[1.88, 1.09, 7.65], [3.76, 0.0, 8.81], [0.0, 19.54, 11.25], [1.88, 1.09, 12.41], [0.0, 0.0, 15.68], [0.0, 2.17, 16.84], [0.0, 2.17, 19.27], [0.0, 0.0, 20.43], [1.88, 1.09, 23.69], [0.0, 0.0, 24.85], [0.0, 0.0, 27.28], [1.88, 1.09, 28.44], [0.0, 0.0, 31.71], [3.76, 2.17, 32.87], [3.76, 2.17, 35.32], [0.05, 19.53, 36.44], [3.76, 4.34, 7.65], [1.88, 3.26, 8.81], [1.88, 3.26, 11.25], [0.0, 4.34, 12.41], [1.88, 3.26, 15.68], [1.88, 5.43, 16.84], [1.88, 5.43, 19.27], [1.88, 3.26, 20.43], [0.0, 4.34, 23.69], [1.88, 3.26, 24.85], [1.88, 3.26, 27.28], [0.0, 4.34, 28.44], [1.88, 3.26, 31.71], [1.88, 5.43, 32.87], [1.84, 5.44, 35.32], [1.86, 3.26, 36.47], [1.88, 7.6, 7.65], [3.76, 6.51, 8.81], [0.0, 6.51, 11.25], [1.88, 7.6, 12.41], [0.0, 6.51, 15.68], [0.0, 8.68, 16.84], [0.0, 8.68, 19.27], [0.0, 6.51, 20.43], [1.88, 7.6, 23.69], [0.0, 6.51, 24.85], [0.0, 6.51, 27.28], [1.88, 7.6, 28.44], [0.0, 6.51, 31.71], [3.75, 8.68, 32.85], [3.72, 8.66, 35.26], [3.71, 6.52, 36.45], [3.76, 10.86, 7.65], [1.88, 9.77, 8.81], [1.88, 9.77, 11.25], [0.0, 10.85, 12.41], [1.88, 9.77, 15.68], [1.88, 11.94, 16.84], [1.88, 11.94, 19.27], [1.88, 9.77, 20.43], [0.0, 10.85, 23.69], [1.88, 9.77, 24.85], [1.88, 9.77, 27.28], [0.0, 10.85, 28.44], [1.88, 9.77, 31.71], [1.88, 11.94, 32.87], [1.89, 11.93, 35.32], [1.84, 9.74, 36.41], [1.88, 14.11, 7.65], [3.76, 13.03, 8.81], [0.0, 13.02, 11.25], [1.88, 14.11, 12.41], [0.0, 13.02, 15.68], [0.0, 15.2, 16.84], [0.0, 15.2, 19.27], [0.0, 13.02, 20.43], [1.88, 14.11, 23.69], [0.0, 13.02, 24.85], [0.0, 13.02, 27.28], [1.88, 14.11, 28.44], [0.0, 13.02, 31.71], [0.0, 15.2, 32.88], [0.04, 15.21, 35.33], [0.03, 13.02, 36.47], [3.76, 17.37, 7.65], [1.88, 16.28, 8.81], [1.88, 16.28, 11.25], [0.0, 17.37, 12.41], [1.88, 16.28, 15.68], [1.88, 18.45, 16.84], [1.88, 18.45, 19.27], [1.88, 16.28, 20.43], [0.0, 17.37, 23.69], [1.88, 16.28, 24.85], [1.88, 16.28, 27.28], [0.0, 17.37, 28.44], [1.88, 16.28, 31.71], [1.88, 18.45, 32.86], [1.93, 18.45, 35.29], [1.93, 16.3, 36.47], [0.73, 11.58, 59.55], [0.73, 13.21, 58.77], [2.61, 13.68, 59.01], [0.73, 15.07, 58.03], [2.62, 15.4, 58.03], [0.74, 12.37, 57.19], [2.61, 15.03, 56.01], [0.74, 11.89, 55.3], [2.62, 12.24, 55.16], [0.74, 13.7, 54.47], [2.62, 14.01, 54.29], [0.74, 10.94, 53.63], [2.61, 13.67, 52.4], [2.62, 15.48, 51.74], [2.62, 10.92, 51.57], [0.74, 12.36, 50.85], [2.62, 12.68, 50.67], [2.62, 14.49, 50.02], [2.61, 12.34, 48.78], [2.62, 14.15, 48.12], [0.74, 14.47, 47.95], [0.74, 11.03, 47.23], [2.62, 11.35, 47.05], [2.62, 13.16, 46.4], [2.61, 11.0, 45.16], [2.62, 12.81, 44.5], [0.73, 13.13, 44.37], [2.61, 14.58, 43.62], [0.73, 14.94, 43.51], [2.61, 11.79, 42.79], [0.72, 14.45, 41.6], [2.61, 11.42, 40.8], [0.73, 11.75, 40.78], [2.6, 13.14, 39.8], [0.72, 13.61, 40.02], [0.7, 15.23, 39.24], [2.61, 16.47, 59.55], [2.61, 18.09, 58.77], [0.73, 18.56, 59.01], [2.61, 0.42, 58.03], [0.74, 0.75, 58.03], [2.62, 17.25, 57.19], [0.73, 0.38, 56.01], [2.62, 16.77, 55.3], [0.74, 17.12, 55.16], [2.62, 18.58, 54.47], [0.74, 18.9, 54.29], [2.62, 15.83, 53.63], [0.73, 18.55, 52.4], [0.74, 0.83, 51.74], [0.74, 15.8, 51.57], [2.62, 17.25, 50.85], [0.74, 17.56, 50.67], [0.74, 19.38, 50.02], [0.73, 17.22, 48.78], [0.74, 19.03, 48.12], [2.62, 19.35, 47.95], [2.62, 15.91, 47.23], [0.74, 16.23, 47.05], [0.74, 18.04, 46.4], [0.73, 15.89, 45.16], [0.74, 17.7, 44.5], [2.61, 18.01, 44.37], [0.73, 19.46, 43.63], [2.62, 0.28, 43.52], [0.72, 16.68, 42.78], [2.61, 19.33, 41.61], [0.71, 16.29, 40.77], [2.59, 16.62, 40.75], [0.71, 18.03, 39.79], [2.59, 18.49, 40.03], [2.58, 0.59, 39.26], [0.73, 1.82, 59.55], [0.73, 3.44, 58.77], [2.61, 3.91, 59.01], [0.73, 5.3, 58.03], [2.62, 5.64, 58.03], [0.74, 2.6, 57.19], [2.61, 5.26, 56.01], [0.74, 2.12, 55.3], [2.62, 2.47, 55.16], [0.74, 3.93, 54.47], [2.62, 4.25, 54.29], [0.74, 1.17, 53.63], [2.61, 3.9, 52.4], [2.62, 5.71, 51.74], [2.62, 1.15, 51.57], [0.74, 2.59, 50.85], [2.62, 2.91, 50.67], [2.62, 4.72, 50.02], [2.61, 2.57, 48.78], [2.62, 4.38, 48.12], [0.74, 4.7, 47.95], [0.74, 1.26, 47.23], [2.62, 1.58, 47.05], [2.62, 3.39, 46.4], [2.61, 1.23, 45.16], [2.62, 3.04, 44.5], [0.73, 3.36, 44.37], [2.62, 4.81, 43.63], [0.73, 5.17, 43.52], [2.61, 2.02, 42.79], [0.75, 4.68, 41.62], [2.62, 1.64, 40.79], [0.74, 1.97, 40.77], [2.63, 3.37, 39.82], [0.75, 3.83, 40.04], [0.77, 5.46, 39.25], [2.61, 6.7, 59.55], [2.61, 8.32, 58.77], [0.73, 8.79, 59.01], [2.61, 10.18, 58.03], [0.74, 10.52, 58.03], [2.62, 7.48, 57.19], [0.73, 10.15, 56.01], [2.62, 7.0, 55.3], [0.74, 7.36, 55.16], [2.62, 8.81, 54.47], [0.74, 9.13, 54.29], [2.62, 6.06, 53.63], [0.73, 8.79, 52.4], [0.74, 10.6, 51.74], [0.74, 6.03, 51.57], [2.62, 7.48, 50.85], [0.74, 7.8, 50.67], [0.74, 9.61, 50.02], [0.73, 7.45, 48.78], [0.74, 9.26, 48.12], [2.62, 9.58, 47.95], [2.62, 6.14, 47.23], [0.74, 6.46, 47.05], [0.74, 8.27, 46.4], [0.73, 6.12, 45.16], [0.74, 7.93, 44.5], [2.61, 8.24, 44.37], [0.73, 9.69, 43.63], [2.61, 10.05, 43.52], [0.74, 6.91, 42.78], [2.62, 9.56, 41.62], [0.76, 6.53, 40.77], [2.64, 6.86, 40.76], [0.76, 8.26, 39.79], [2.64, 8.73, 40.04], [2.65, 10.36, 39.27]], "relaxed_positions_A": [[1.88, 1.09, 7.65], [3.76, 0.0, 8.81], [0.0, 19.54, 11.25], [1.88, 1.09, 12.41], [0.0, 0.0, 15.68], [0.0, 2.17, 16.84], [0.0, 2.17, 19.27], [0.0, 0.0, 20.43], [1.88, 1.09, 23.69], [0.0, 0.0, 24.85], [0.0, 0.0, 27.28], [1.88, 1.09, 28.44], [0.0, 0.0, 31.71], [3.76, 2.17, 32.87], [3.74, 2.17, 35.31], [0.04, 19.52, 36.43], [3.76, 4.34, 7.65], [1.88, 3.26, 8.81], [1.88, 3.26, 11.25], [0.0, 4.34, 12.41], [1.88, 3.26, 15.68], [1.88, 5.43, 16.84], [1.88, 5.43, 19.27], [1.88, 3.26, 20.43], [0.0, 4.34, 23.69], [1.88, 3.26, 24.85], [1.88, 3.26, 27.28], [0.0, 4.34, 28.44], [1.88, 3.26, 31.71], [1.87, 5.43, 32.87], [1.83, 5.44, 35.31], [1.85, 3.26, 36.47], [1.88, 7.6, 7.65], [3.76, 6.51, 8.81], [0.0, 6.51, 11.25], [1.88, 7.6, 12.41], [0.0, 6.51, 15.68], [0.0, 8.68, 16.84], [0.0, 8.68, 19.27], [0.0, 6.51, 20.43], [1.88, 7.6, 23.69], [0.0, 6.51, 24.85], [0.0, 6.51, 27.28], [1.88, 7.6, 28.44], [0.0, 6.51, 31.71], [3.76, 8.68, 32.84], [3.71, 8.67, 35.25], [3.71, 6.54, 36.45], [3.76, 10.86, 7.65], [1.88, 9.77, 8.81], [1.88, 9.77, 11.25], [0.0, 10.85, 12.41], [1.88, 9.77, 15.68], [1.88, 11.94, 16.84], [1.88, 11.94, 19.27], [1.88, 9.77, 20.43], [0.0, 10.85, 23.69], [1.88, 9.77, 24.85], [1.88, 9.77, 27.28], [0.0, 10.85, 28.44], [1.88, 9.77, 31.71], [1.88, 11.94, 32.87], [1.9, 11.93, 35.31], [1.83, 9.74, 36.4], [1.88, 14.11, 7.65], [3.76, 13.03, 8.81], [0.0, 13.02, 11.25], [1.88, 14.11, 12.41], [0.0, 13.02, 15.68], [0.0, 15.2, 16.84], [0.0, 15.2, 19.27], [0.0, 13.02, 20.43], [1.88, 14.11, 23.69], [0.0, 13.02, 24.85], [0.0, 13.02, 27.28], [1.88, 14.11, 28.44], [0.0, 13.02, 31.71], [0.01, 15.2, 32.88], [0.04, 15.21, 35.33], [0.03, 13.02, 36.49], [3.76, 17.37, 7.65], [1.88, 16.28, 8.81], [1.88, 16.28, 11.25], [0.0, 17.37, 12.41], [1.88, 16.28, 15.68], [1.88, 18.45, 16.84], [1.88, 18.45, 19.27], [1.88, 16.28, 20.43], [0.0, 17.37, 23.69], [1.88, 16.28, 24.85], [1.88, 16.28, 27.28], [0.0, 17.37, 28.44], [1.88, 16.28, 31.71], [1.88, 18.45, 32.85], [1.92, 18.45, 35.27], [1.93, 16.31, 36.48], [0.73, 11.58, 59.55], [0.73, 13.2, 58.78], [2.61, 13.67, 59.01], [0.73, 15.06, 58.04], [2.61, 15.4, 58.03], [0.73, 12.36, 57.2], [2.61, 15.02, 56.02], [0.74, 11.88, 55.3], [2.61, 12.23, 55.16], [0.73, 13.69, 54.47], [2.62, 14.01, 54.29], [0.74, 10.93, 53.64], [2.61, 13.66, 52.4], [2.61, 15.47, 51.74], [2.62, 10.91, 51.57], [0.73, 12.35, 50.85], [2.62, 12.67, 50.67], [2.62, 14.48, 50.02], [2.61, 12.33, 48.78], [2.61, 14.14, 48.12], [0.74, 14.46, 47.95], [0.73, 11.02, 47.23], [2.62, 11.34, 47.05], [2.62, 13.15, 46.4], [2.61, 10.99, 45.17], [2.61, 12.8, 44.51], [0.73, 13.12, 44.36], [2.61, 14.57, 43.62], [0.73, 14.93, 43.49], [2.61, 11.79, 42.79], [0.72, 14.45, 41.59], [2.61, 11.43, 40.79], [0.73, 11.75, 40.77], [2.59, 13.15, 39.81], [0.72, 13.62, 39.99], [0.7, 15.24, 39.23], [2.61, 16.46, 59.55], [2.61, 18.08, 58.78], [0.73, 18.55, 59.01], [2.61, 0.41, 58.04], [0.73, 0.74, 58.03], [2.61, 17.24, 57.2], [0.73, 0.37, 56.02], [2.62, 16.76, 55.3], [0.73, 17.12, 55.16], [2.61, 18.57, 54.47], [0.74, 18.89, 54.29], [2.62, 15.82, 53.64], [0.73, 18.55, 52.4], [0.73, 0.82, 51.74], [0.74, 15.79, 51.57], [2.61, 17.24, 50.85], [0.74, 17.56, 50.67], [0.74, 19.37, 50.02], [0.73, 17.21, 48.78], [0.73, 19.02, 48.12], [2.62, 19.34, 47.95], [2.61, 15.9, 47.23], [0.74, 16.22, 47.05], [0.74, 18.03, 46.4], [0.73, 15.88, 45.17], [0.73, 17.69, 44.51], [2.61, 18.0, 44.36], [0.73, 19.45, 43.63], [2.61, 0.28, 43.5], [0.72, 16.67, 42.78], [2.62, 19.33, 41.61], [0.71, 16.3, 40.76], [2.59, 16.63, 40.75], [0.71, 18.03, 39.8], [2.59, 18.5, 40.01], [2.58, 0.59, 39.25], [0.73, 1.81, 59.55], [0.73, 3.43, 58.78], [2.61, 3.9, 59.01], [0.73, 5.29, 58.04], [2.61, 5.63, 58.03], [0.73, 2.59, 57.2], [2.61, 5.25, 56.02], [0.74, 2.11, 55.3], [2.61, 2.46, 55.16], [0.73, 3.92, 54.47], [2.62, 4.24, 54.29], [0.74, 1.17, 53.64], [2.61, 3.89, 52.4], [2.61, 5.7, 51.74], [2.62, 1.14, 51.57], [0.73, 2.58, 50.85], [2.62, 2.9, 50.67], [2.62, 4.72, 50.02], [2.61, 2.56, 48.78], [2.61, 4.37, 48.12], [0.74, 4.69, 47.95], [0.73, 1.25, 47.23], [2.62, 1.57, 47.05], [2.62, 3.38, 46.4], [2.61, 1.22, 45.17], [2.61, 3.04, 44.51], [0.74, 3.35, 44.36], [2.62, 4.8, 43.63], [0.74, 5.16, 43.5], [2.62, 2.02, 42.79], [0.75, 4.68, 41.6], [2.62, 1.65, 40.78], [0.74, 1.97, 40.76], [2.63, 3.38, 39.83], [0.75, 3.84, 40.02], [0.77, 5.46, 39.24], [2.61, 6.69, 59.55], [2.61, 8.32, 58.78], [0.73, 8.78, 59.01], [2.61, 10.18, 58.04], [0.73, 10.51, 58.03], [2.61, 7.47, 57.2], [0.73, 10.14, 56.02], [2.62, 6.99, 55.3], [0.73, 7.35, 55.16], [2.61, 8.8, 54.47], [0.74, 9.12, 54.29], [2.62, 6.05, 53.64], [0.73, 8.78, 52.4], [0.73, 10.59, 51.74], [0.74, 6.02, 51.57], [2.61, 7.47, 50.85], [0.74, 7.79, 50.67], [0.74, 9.6, 50.02], [0.73, 7.44, 48.78], [0.73, 9.25, 48.12], [2.62, 9.57, 47.95], [2.61, 6.13, 47.23], [0.74, 6.45, 47.05], [0.74, 8.27, 46.4], [0.73, 6.11, 45.17], [0.73, 7.92, 44.51], [2.62, 8.23, 44.37], [0.73, 9.68, 43.63], [2.62, 10.04, 43.51], [0.75, 6.91, 42.78], [2.61, 9.56, 41.61], [0.76, 6.53, 40.77], [2.64, 6.86, 40.75], [0.76, 8.26, 39.8], [2.64, 8.74, 40.02], [2.65, 10.37, 39.26]], "largest_force_eV_per_A": 0.044}, "notes_on_the_results": {"warnings": ["The slab of TiO₂ carries a field, by which its levels are put 0.24 eV lower at the interface than in its middle. The values are less sure for that."]}, "run_times": ["structure search with the learned potential PET-MAD and D3 (240 atoms): 345 s on 16 vCPUs (Intel Xeon).", "r²SCAN+rVV10 potentials and edges of a bulk crystal in our DFT code, 2 runs (6 to 8 atoms): 5 to 7 s each on 16 vCPUs (AMD EPYC, Intel Xeon).", "HSE06 band edges of a bulk crystal in our DFT code, 2 runs (6 to 8 atoms): 8 to 9 s each on 16 vCPUs (AMD EPYC).", "r²SCAN+rVV10 relaxation of a slab in our DFT code, 5 runs (96 to 240 atoms): 68 to 1,795 s each on 16 vCPUs (AMD EPYC, Intel Xeon).", "r²SCAN+rVV10 single point of a slab in our DFT code, 2 runs (240 atoms): 401 to 527 s each on 60 vCPUs (AMD EPYC, Intel Xeon).", "r²SCAN+rVV10 single point of a slab in our DFT code, 3 runs (96 to 144 atoms): 74 to 163 s each on 16 vCPUs (AMD EPYC)."]}